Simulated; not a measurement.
{"reaction": "InF3 + SiCl(CH3)3 → InClF2 + SiF(CH3)3", "what": "Exchange of ligands in the gas: F on In changes places with Cl on the Si of SiCl(CH3)3.", "about": "One reaction of two uncharged molecules in the gas. The first is a precursor for atomic layer or chemical vapour deposition, a fragment of one or the product of its earlier exchanges, and the other a co-reactant, etchant, by-product or radical that it may meet. Such reactions run where doses overlap, and are only analogues of those on a surface. The reaction was listed by rule, so the same pair may react faster in another way, and its molecules may never have been made. Each is taken as a monomer, though some, such as BH3 and many of Al's, dimerise. Formulas show which atoms are joined, and no multiple bonds.", "method": {"program": "PySCF 2.15.1, in Gaussian basis sets with density fitting. Elements beyond Kr have scalar-relativistic core potentials, and lighter ones no relativity.", "search": "The learned potential OrbMol-v2 searched each molecule's shapes, conformers and spins. It sought the path from random guesses with the bonds half made, and by drawing the free molecules together, and followed each saddle down on both sides. Isomers of one complex are taken to interconvert freely.", "structures": "The lowest few forms of each molecule and the lowest path's saddles were relaxed in ωB97X-D3(BJ), in def2-TZVP with def2-SVP on C and H. So were that path's intermediates, and the reactants' complex and the deepest one where the potential binds them by over 34 kJ/mol, in one whole spin. That functional also gave the harmonic vibrations (by finite differences), the dipoles, the Mayer bond orders and the Hirshfeld charges, whose free atoms are spherical, spin-restricted Hartree–Fock ones.", "energies": "Single points on those structures in def2-TZVPD, with no counterpoise correction. ωB97M-V is the main method, and each molecule has the spin that is lowest in it. Open shells are unrestricted, and so is a singlet saddle, pair's complex or molecule with a partly filled d shell, where ωB97X-D3(BJ) finds that lower. Those states were tested for stability only in that functional, from which the others start. The d⁰ molecules of Cr, Ru and Os were tested too, unless a doubt says otherwise, but are taken as open shells only where all four functionals prefer that by 8 kJ/mol or more, since exact exchange favours it. Other singlet molecules are restricted and untested. r²SCAN has no exact exchange, and usually puts barriers too low. Spin–orbit coupling is left out, but for the levels of free O, OH and halogen atoms, which are from separate first-order PBE0 runs in our DFT code.", "CCSD(T)": "On restricted Hartree–Fock orbitals with a frozen core, in def2-TZVPP, plus MP2's change on going to def2-QZVPP. It isn't extrapolated to a complete basis. Transition metals' outer s and p shells, and the d shells of Ga to Br and In to I, are correlated in these valence bases with no counterpoise correction, which overbinds their saddles and complexes (by up to 26 kJ/mol, or 39%, in a few tests in MP2).", "thermal_terms": "Ideal gases at 1 bar, of rigid rotors with unscaled harmonic vibrations, each in one conformer. The entropy of modes under about 100 cm⁻¹ is damped by Grimme's formula. All the methods share these terms.", "rates": "Transition-state theory from the free reactants over each saddle, with Eckart's tunnelling. That is in series with their meeting, as hard spheres 5 Å across, and with the products' parting, by detailed balance with such a meeting (or for a single product, with its falling apart at kT/h). They're forward rates, in the limit of high pressure, with any complex in a steady state. An error of 10 kJ/mol changes one eightfold at 300 °C. The shared entropies' error can be tenfold too, and isn't in the spread."}, "known_errors": ["Against measurements on small molecules, ωB97M-V missed three of our five marks. Its reaction enthalpies are off by 7 kJ/mol on average (8%) in 27 cases with no transition metal, which passed, and by 20 (24%) in 14 with one, which missed. Its 16 rates of abstraction are off threefold on average, which passed. Its 12 other rates are off twentyfold, and their changes between like cases by 106%, which missed. The worst are its only two of transition metals: Ti(NMe2)4 with NH3 is ten million times too slow, for no known reason, and Fe(CO)4 with H2, which changes spin, 20,000 times too fast. Its 20 activation energies are off by 7 kJ/mol (42%), which missed. In that order CCSD(T), which lacks that Ti case, is off by 6%, 16%, elevenfold, eightfold and 21%. Four more cases have no calculated rate. Nearly all the rates are of silanes and germanes, and none is of Mo, W, Ru, Rh or Ir, nor of an exchange between centres, a silylation, an addition to an oxo or a transfer of O.", "In 47 random cases with a rate, most of them small, a separate search from other random starts gave one over ten times higher in 1 (2%), by 300,000 times, and over ten times lower in 2.", "DFT refines only the potential's lowest saddle for a stage, unless that fails. "], "molecules": {"InF3": {"spin": "singlet", "reacting_bonds": ["In–F 1.92 Å, order 0.91"], "charges_e": ["In +0.99"], "dipole_D": 0.01, "symmetry_number": 6}, "SiCl(CH3)3": {"spin": "singlet", "reacting_bonds": ["Si–Cl 2.08 Å, order 1.09"], "charges_e": ["Si +0.39"], "dipole_D": 2.32, "symmetry_number": 3}, "InClF2": {"spin": "singlet", "reacting_bonds": ["In–Cl 2.27 Å, order 1.09"], "charges_e": ["In +0.87"], "dipole_D": 1.14, "symmetry_number": 2}, "SiF(CH3)3": {"spin": "singlet", "reacting_bonds": ["Si–F 1.62 Å, order 1.07"], "charges_e": ["Si +0.45"], "dipole_D": 1.9, "symmetry_number": 3}}, "reaction_enthalpy_at_298_K_kJ_mol": {"ωB97M-V": -100.4, "PW6B95-D3(BJ)": -102.2, "PBE0-D3(BJ)": -97.6, "r²SCAN-D4": -99.8, "CCSD(T)": -103.4, "range": "5.8 kJ/mol, 6% of their mean size", "signs": "agree"}, "of_which_zero_point_kJ_mol": 0.6, "reaction_entropy_at_298_K_J_mol_K": 8.4, "ωB97M-V_reaction_free_energy_at_1_bar_kJ_mol": {"100 °C": -103.4, "200 °C": -104.1, "300 °C": -104.7, "400 °C": -105.3}, "paths": [{"whole_spin": "singlet", "tries": 192, "path": "The lowest found. A lower one may exist.", "stages": [{"saddle_between": "the reactants' complex and the products' complex, by descents on the potential, whose saddle is like this one", "imaginary_mode_cm-1": "163i", "enthalpy_over_the_free_reactants_at_298_K_kJ_mol": {"ωB97M-V": -45.1, "PW6B95-D3(BJ)": -42.6, "PBE0-D3(BJ)": -37.7, "r²SCAN-D4": -43.8, "CCSD(T)": -42.6, "range": "7.4 kJ/mol, 17% of their mean size", "signs": "agree"}, "of_which_zero_point_kJ_mol": 3.7, "entropy_at_298_K_J_mol_K": -163.2, "parting": ["In–F 2.05 Å, order 0.45", "Si–Cl 2.47 Å, order 0.53"], "forming": ["In–Cl 2.40 Å, order 0.61", "Si–F 2.03 Å, order 0.41"], "charge_on_the_first_reactants_atoms_e": -0.14, "structure_Å": "In 0.00 0.00 0.00; F -0.49 -0.03 -1.87; F 2.04 0.01 0.27; F -0.81 1.26 1.23; C 4.02 -1.67 0.11; H 3.56 -2.20 -0.73; H 4.86 -2.29 0.47; H 4.40 -0.71 -0.27; Si 2.77 -1.45 1.46; C 2.87 -0.13 2.76; H 3.47 -0.48 3.62; H 1.86 0.11 3.14; H 3.31 0.80 2.37; C 2.83 -3.08 2.41; H 2.68 -3.95 1.76; H 2.09 -3.12 3.23; H 3.84 -3.16 2.85; Cl 0.44 -2.13 1.01"}], "lowest_complexes_found": [{"what": "the products' complex", "enthalpy_over_the_free_reactants_at_298_K_kJ_mol": {"ωB97M-V": -179.7, "PW6B95-D3(BJ)": -177.3, "PBE0-D3(BJ)": -171.0, "r²SCAN-D4": -178.9, "range": "8.7 kJ/mol, 5% of their mean size", "signs": "agree"}, "entropy_at_298_K_J_mol_K": -143.9, "parting": ["In–F 2.23 Å, order 0.23", "Si–Cl 5.17 Å, order 0.00"], "forming": ["In–Cl 2.28 Å, order 1.04", "Si–F 1.69 Å, order 0.77"], "charge_on_the_first_reactants_atoms_e": -0.11}, {"what": "the reactants' complex", "enthalpy_over_the_free_reactants_at_298_K_kJ_mol": {"ωB97M-V": -82.9, "PW6B95-D3(BJ)": -81.9, "PBE0-D3(BJ)": -80.7, "r²SCAN-D4": -84.4, "range": "3.7 kJ/mol, 4% of their mean size", "signs": "agree"}, "entropy_at_298_K_J_mol_K": -145.4, "parting": ["In–F 1.96 Å, order 0.77", "Si–Cl 2.17 Å, order 0.81"], "forming": ["In–Cl 2.55 Å, order 0.40", "Si–F 3.47 Å, order 0.00"], "charge_on_the_first_reactants_atoms_e": -0.3}]}], "rates": {"°C": [100, 200, 300, 400], "log10_rate_constant_cm3_per_molecule_and_s": {"ωB97M-V": [-9.6, -10.1, -10.8, -11.3], "PW6B95-D3(BJ)": [-9.7, -10.3, -11.0, -11.5], "PBE0-D3(BJ)": [-10.0, -10.8, -11.5, -11.9], "r²SCAN-D4": [-9.7, -10.2, -10.9, -11.4], "CCSD(T)": [-9.7, -10.3, -11.0, -11.5], "range": [0.4, 0.7, 0.7, 0.6]}, "ωB97M-V_log10_chance_per_collision": [-0.1, -0.6, -1.3, -1.9], "ωB97M-V_limited_at_300_°C_by": "a saddle", "ωB97M-V_tunnelling_factor_at_the_highest_saddle": [1.0, 1.0, 1.0, 1.0]}, "doubts": ["Some of these results are doubtful; see the notes after them."], "notes_on_the_results": {"doubts": ["Its highest saddle lies below the free reactants in electronic energy, where transition-state theory overstates the rate. No barrier was sought on the way into the complex before it."]}, "run_times": ["search over shapes, conformers and spins, with the learned potential OrbMol-v2, 4 runs (4 to 14 atoms): 11 to 29 s each on 4 vCPUs (AMD EPYC).", "ωB97X-D3(BJ) relaxations and vibrations, and single points in four functionals, in PySCF, 2 runs (4 atoms): 51 to 86 s each on 4 vCPUs (AMD EPYC).", "ωB97X-D3(BJ) relaxations and vibrations, and single points in four functionals, in PySCF, 2 runs (14 atoms): 220 to 279 s each on 8 vCPUs (Intel Xeon).", "search for a reaction's path, with the learned potential OrbMol-v2, 2 runs (18 atoms): 608 to 727 s each on 16 vCPUs (AMD EPYC, Intel Xeon).", "ωB97X-D3(BJ) saddle search and vibrations, and single points in four functionals, in PySCF (18 atoms): 1,411 s on 16 vCPUs (Intel Xeon).", "ωB97X-D3(BJ) relaxation of a complex, its vibrations, and single points in four functionals, in PySCF, 2 runs (18 atoms): 1,152 to 1,299 s each on 16 vCPUs (AMD EPYC, Intel Xeon).", "CCSD(T) in a triple-zeta basis, and MP2 in that and a quadruple-zeta one, in PySCF (18 atoms): 8,621 s on 32 vCPUs (AMD EPYC).", "CCSD(T) in a triple-zeta basis, and MP2 in that and a quadruple-zeta one, in PySCF (4 atoms): 72 s on 4 vCPUs (AMD EPYC).", "CCSD(T) in a triple-zeta basis, and MP2 in that and a quadruple-zeta one, in PySCF (14 atoms): 504 s on 16 vCPUs (AMD EPYC).", "CCSD(T) in a triple-zeta basis, and MP2 in that and a quadruple-zeta one, in PySCF, 2 runs (4 to 14 atoms): 62 to 721 s each on 8 vCPUs (AMD EPYC)."]}